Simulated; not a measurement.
{"formula": "VRhZn", "space_group": "P4/nmm", "property": "Bader charges", "method": {"name": "r²SCAN, with Bader's analysis of the density", "program": "our DFT code", "known_error": "In our tests on over 100 crystals, our DFT code's and VASP's mean charges of an element differed by 0.01 e in the median, and by about 0.3 e at most, in perchlorates, where our DFT code's match a calculation with all the electrons."}, "notes": ["A Bader charge is not an oxidation state: in a salt it's usually smaller, and in an alloy it also counts how the atoms share the space.", "Our own script averages the atoms' charges, and gives any maximum of the density on a bond between two like atoms of a non-metal or metalloid to those atoms.", "Electrons between the atoms, as in an electride, count as an atom's unless the density has a maximum there."], "values": {"mean_charges_e": {"V": 0.72, "Rh": -0.94, "Zn": 0.22}, "mean_basin_volumes_Å3": {"V": 10.7, "Rh": 17.3, "Zn": 12.2}}, "structure": {"origin_choice": 2, "cell": {"a": 2.972, "c": 9.097}, "sites": [["V", "2c", 0.25, 0.25, 0.0837], ["Rh", "2c", 0.25, 0.25, 0.7579], ["Zn", "2c", 0.25, 0.25, 0.4162]], "relaxed_in": "r²SCAN", "starting_structure": "a guess, made by putting other elements into another crystal's structure, and relaxing or resizing it with learned potentials"}, "ground_state": {"method": "r²SCAN", "program": "our DFT code", "energy_above_hull_meV_per_atom": 6, "magnetic_order": "none"}, "run_times": {"this_property": ["Our DFT code, r²SCAN single point with Bader charges (6 atoms, 1,152 k-points): 24 s on 4 vCPUs (AMD EPYC)."]}}